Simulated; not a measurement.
{"formula": "RaGdB12", "space_group": "P4/mmm", "property": "magnetic ground state among collinear orders", "method": {"name": "r²SCAN", "program": "dft", "known_error": "On compounds whose moments are Gd's in our tests, it told rightly whether a magnet has a net moment or is an antiferromagnet in 74 of 88, and gave a net moment to 14 of the 68 antiferromagnets."}, "notes": ["The moments are spins alone, and a site's is that within a sphere whose radius is about 0.4 of its atom's shortest bond.", "The values with spin–orbit coupling rest on a further run, with no atom moved and the spins started along c. All the others leave it out.", "Nearly all the compounds of Ra from which the hull is built are copies of like elements' compounds, so a missing competing phase is likelier than usual.", "r²SCAN can choose the wrong magnetic order in a metal."], "caution": "Some of these results are doubtful; see the notes after them.", "values": {"magnetic_order": "antiferromagnetic", "kind_of_order_is_decided_in_this_method": true, "net_moment_μB_per_formula_unit": 0.0, "site_moments_μB": {"Gd": [7.01, -7.01]}, "with_spin_orbit": {"sizes_of_spin_moments_μB": {"Gd": 6.98}}, "without_it_on_the_same_k_points": {"sizes_of_spin_moments_μB": {"Gd": 7.01}}, "list_of_orders": [{"order": "the ground state's order (spins opposed in half of the Gd–Gd pairs at 4.20 Å and all at 8.43 Å)", "energy_meV_per_magnetic_atom": -12.0}, {"order": "spins opposed in all of the Gd–Gd pairs at 4.20 Å and all at 8.43 Å", "energy_meV_per_magnetic_atom": -3.6}, {"order": "spins opposed in half of the Gd–Gd pairs at 4.20 Å and none at 8.43 Å", "energy_meV_per_magnetic_atom": -3.1}, {"order": "spins opposed in all of the Gd–Gd pairs at 4.20 Å and none at 8.43 Å", "energy_meV_per_magnetic_atom": -2.3}, {"order": "parallel spins", "energy_meV_per_magnetic_atom": 0}]}, "structure": {"cell": {"a": 4.2, "c": 8.427}, "sites": [["Ra", "1a", 0, 0, 0], ["Gd", "1b", 0, 0, 0.5], ["B", "2h", 0.5, 0.5, 0.1066], ["B", "2h", 0.5, 0.5, 0.4028], ["B", "8t", 0.2021, 0.5, 0.2581]], "relaxed_in": "r²SCAN", "starting_structure": "a guess, made by putting other elements into another crystal's structure, with its cell estimated from like compounds, by learned potentials and a fit to DFT's volumes"}, "ground_state": {"method": "r²SCAN", "program": "dft", "energy_above_hull_meV_per_atom": 2}, "notes_on_the_results": {"notes": ["By their coarse meshes of k-points, the list's energies can be several meV off.", "Spins are opposed in half of the Gd–Gd pairs at 4.20 Å and in all at 5.94 Å. The spins form alternating (101) layers, 3.8 Å apart.", "This is the lowest state found from six collinear starts. The list's distances and energies, per Gd, are from rougher runs with fewer k-points, on the structure relaxed from parallel spins. With the full k-points, and relaxed only where that promised a gain, this state lies 13.2 meV per Gd below parallel spins. Relaxing this order promised next to no gain, so its structure is the one to which the parallel start relaxed. The list leaves out further states, from +1.5 up."]}}